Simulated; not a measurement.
{"formula": "Ca2MnPt3", "space_group": "R-3m", "property": "Bader charges", "method": {"name": "r²SCAN, with Bader's analysis of the density", "program": "our DFT code", "known_error": "In our tests on over 100 crystals, our DFT code's and VASP's mean charges of an element differed by 0.01 e in the median, and by about 0.3 e at most, in perchlorates, where our DFT code's match a calculation with all the electrons."}, "notes": ["A Bader charge is not an oxidation state: in a salt it's usually smaller, and in an alloy it also counts how the atoms share the space.", "Our own script averages the atoms' charges, and gives any maximum of the density on a bond between two like atoms of a non-metal or metalloid to those atoms.", "Electrons between the atoms, as in an electride, count as an atom's unless the density has a maximum there.", "The values leave out spin–orbit coupling.", "The remaining notes are on the crystal's structure and ground state.", "r²SCAN can give a metal moments that are too large, or that the real one lacks, and can choose the wrong order."], "values": {"mean_charges_e": {"Ca": 1.37, "Mn": 0.69, "Pt": -1.14}, "mean_basin_volumes_Å3": {"Ca": 13.0, "Mn": 13.2, "Pt": 24.4}}, "structure": {"cell": {"a": 5.585, "c": 12.476}, "sites": [["Ca", "6c", 0, 0, 0.3751], ["Mn", "3a", 0, 0, 0], ["Pt", "9d", 0.5, 0, 0.5]], "relaxed_in": "r²SCAN", "starting_structure": "a guess, made by putting other elements into another crystal's structure, and relaxing or resizing it with learned potentials"}, "ground_state": {"method": "r²SCAN", "program": "our DFT code", "energy_above_hull_meV_per_atom": 0, "magnetic_order": "antiferromagnetic"}, "run_times": {"this_property": ["Our DFT code, r²SCAN single point with Bader charges (12 atoms, 392 k-points, spin-polarised): 31 s on 16 vCPUs (AMD EPYC)."]}}